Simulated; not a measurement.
{"formula": "Ba2Ti7O16", "space_group": "R-3", "property": "orbital make-up of the electronic states", "method": {"name": "r²SCAN, with Löwdin's projections of the states", "program": "our DFT code", "known_error": "In our tests on 61 crystals, our DFT code and VASP agreed within 0.05 eV on a centre and 1 point on a share nine times in ten, but another choice of orbitals often changes a share by 10 to 60% of itself, and typically moves a centre by 0.1 eV, or by 0.3 for an early metal's d and 0.7 for a metal's p."}, "notes": ["Our DFT code projects the states on free atoms' orbitals, made orthogonal by Löwdin's method, and our own script averages over energy, so counts and shares are approximate.", "A shell's centre is the mean energy of the middle 80% of its filled states, over all its element's atoms, and its marks are the means around their 10% and 90% points. Its count includes its share of the bonds, so a formally empty shell has one too.", "What a shell has below the lowest energy that is counted, as in the 2s bands of N, O and F, is left out, so its count can be short.", "Energies are from the valence-band top, and states are counted down to −12 eV, or −17 for Ba 5p. A shell may have gaps between its marks, so its centre is a mean and needn't be a level. Weight in a distant band can pull a mark far out, and the centre too.", "The shares of the highest filled and the lowest empty state are means over any states that are degenerate with them. Those within 0.3 eV can differ, since a flatter band nearby can outweigh that state.", "The rest of the states lies in shells that aren't named, such as most elements' outer s, or in no orbital, as between the atoms. Most metals' empty p shells aren't projected on, so their neighbours' counts and shares take in part of that weight.", "The empty d shell of Ba is projected on for the shares, and not for the counts.", "The d shell of Ba is wide enough to take in part of the neighbours' states, so its weight in the filled states can be too high.", "These states are calculated without spin–orbit coupling, which would split Ba 5p.", "The remaining notes are on the crystal's structure and ground state.", "The gap in r²SCAN is typically 20 to 30% too narrow, by our tests."], "structure": {"cell": {"a": 6.168, "c": 25.366}, "sites": [["Ba", "6c", 0, 0, 0.3337], ["Ti", "3a", 0, 0, 0], ["Ti", "18f", 0.0021, 0.3681, 0.8818], ["O", "6c", 0, 0, 0.2301], ["O", "6c", 0, 0, 0.436], ["O", "18f", 0.0057, 0.2589, 0.9526], ["O", "18f", 0.0161, 0.2803, 0.138]], "relaxed_in": "r²SCAN", "starting_structure": "a guess, made by putting other elements into a known structure and scaling its cell"}, "values": {"filled_shells": {"Ba 5p": {"electrons_per_atom": 5.8, "centre_eV": -9.91, "lower_mark_eV": -10.5, "upper_mark_eV": -6.9}, "Ti 3d": {"electrons_per_atom": 1.9, "centre_eV": -2.93, "lower_mark_eV": -4.6, "upper_mark_eV": -0.9}, "O 2p": {"electrons_per_atom": 4.9, "centre_eV": -2.25, "lower_mark_eV": -4.4, "upper_mark_eV": -0.5}}, "shares_within_0.3_eV_of_the_valence_band_top_percent": {"O 2p": 92, "Ti 3d": 4, "Ba 5d": 1, "the rest": 3}, "shares_within_0.3_eV_of_the_conduction_band_bottom_percent": {"Ti 3d": 89, "O 2p": 7, "Ba 5d": 2, "the rest": 2}, "shares_of_the_highest_filled_state_percent": {"O 2p": 96, "Ti 3d": 2, "Ba 5d": 1, "the rest": 2}, "shares_of_the_lowest_empty_state_percent": {"Ti 3d": 86, "Ba 5d": 6, "O 2p": 5, "the rest": 2}}, "ground_state": {"method": "r²SCAN", "program": "our DFT code", "energy_above_hull_meV_per_atom": 146, "magnetic_order": "none"}, "notes_on_the_results": {"notes": ["The highest energy at which Ba 5p holds most of the states is −9.44 eV, and the next band begins 4.20 eV above that."]}, "run_times": {"this_property": ["Our DFT code, r²SCAN single point with density of states, 2 runs (25 atoms, 5×5×5 k-mesh, 11×11×11 k-mesh for the density of states): 44 to 45 s each on 16 vCPUs (AMD EPYC).", "Of these, the runs added for the analysis of the shells (methods run: r²SCAN) used 12 vCPU-minutes.", "Of these, the runs added for the analysis of the band edges (methods run: r²SCAN) used 12 vCPU-minutes.", "A calculation may also rest on runs that weren't added for it."]}}